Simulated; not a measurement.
{"material": "P-6m2 GaSe(0001) on Immm CsO(010)", "family": "junctions of semiconductors and insulators", "design": {"substrate": "CsO", "film": "GaSe", "fit": 1}, "method": "One abrupt interface between two stoichiometric slabs in vacuum, at 0 K, with the film strained to the substrate. Indices are on the axes of each space group's standard setting. Each crystal was relaxed beforehand in r²SCAN+rVV10 in VASP. The learned potential PET-MAD ranked its faces and endings, and with D3 chose the arrangement, and but for magnetic metals and some other magnets set the film's thinning and inner displacements and each slab's far face, which DFT holds as they are. r²SCAN+rVV10 in our DFT code (PAW, 480 eV, dipole correction) relaxed up to 6 Å on each side of the interface, and the same atoms of each slab alone, for up to three pairs of endings. The values are those of the pair with the highest work of separation less the cost of its two cuts, which is the potential's less what the bare slabs gain in DFT. Band edges are those of the unstrained bulk crystals in HSE06, plus any spin–orbit shift from r²SCAN in VASP, lined up by the atoms' potentials in each slab's middle, and followed to the interface along any field there.", "check_against_measurements": {"summary": "The valence offsets were compared with published measurements on 103 pairs, whatever face was measured, and the conduction offsets on 40, many of them derived from measured gaps. They were 0.91 and 0.93 eV off (root mean square). Half of the valence offsets were within 0.38 eV, but 19 missed by over 1 eV, and the worst by 3.9 eV. Sorted afterwards, those with a face that is said to be made neutral by a partly filled plane, or with a warning of a field, did no better than predicting no change, and those with a gap of over 6 eV were about 1.2 eV off. The work and the dipole are unchecked. About a fifth of the library was added after this comparison: most of its magnets, ordered alloys and semimetals, every crystal of over 24 atoms, and those with Pr, Nd or a noble gas.", "properties": {"valence offset": {"bar": "missed, with a mean error in a change of 0.92 eV, against a bar of 0.35 and 1.76 for predicting no change", "least_change_taken_as_resolved": "0.95 eV"}, "conduction offset": {"bar": "missed, with a mean error in a change of 0.70 eV, against a bar of 0.35 and 1.42 for predicting no change", "least_change_taken_as_resolved": "0.95 eV"}}}, "known_limit": "Our DFT code often warns that a k-mesh, which is shifted off Γ, lacks the crystal's symmetry. For 107 bulk crystals with that warning, the HSE06 gaps were within 0.1 eV of VASP's. Its effect on the slabs is untested.", "warnings": ["Nothing tests how far the two crystals would react in time, or whether this interface could be grown. Other faces, endings or oxygen contents can give very different values."], "caution": "Some of these results are doubtful; see the notes after them.", "substrate": {"formula": "CsO", "space_group": "Immm", "lattice_lengths_A": [4.281, 6.384, 7.485], "face": "(010)", "cells_in_the_ending": 1, "outer_planes_before_relaxing": "O, Cs₂ at 0.8 Å, O at 1.5 Å", "on_the_relaxed_bare_face": "each element's outermost atom lies at a depth of 0.0 Å for O and 0.6 Å for Cs", "hse06_gap_eV": 3.23, "r2scan_rvv10_gap_without_spin_orbit_coupling_eV": 2.08, "spin_orbit_coupling_included": true, "bare_ionisation_energy_eV": 3.23, "bare_electron_affinity_eV": -0.0}, "film": {"formula": "GaSe", "space_group": "P-6m2", "lattice_lengths_A": [3.76, 3.76, 16.028], "face": "(0001)", "cells_in_the_ending": 1, "outer_planes_before_relaxing": "Se, Ga at 1.2 Å", "on_the_relaxed_bare_face": "each element's outermost atom lies at a depth of 0.0 Å for Se and 1.2 Å for Ga", "note": "The lattice lengths are the unstrained crystal's, and the bare levels the strained film's.", "hse06_gap_eV": 1.78, "r2scan_rvv10_gap_without_spin_orbit_coupling_eV": 1.39, "spin_orbit_coupling_included": true, "bare_ionisation_energy_eV": 5.4, "bare_electron_affinity_eV": 3.62}, "fit": "8 cells of GaSe(0001) on 3 of CsO(010), with [1-210] along [001], in 96.1 Å² and 200 atoms; the film is strained by −0.5% and −1.4% in the plane and +0.7% along its normal", "values": {"valence_offset_eV": -0.89, "conduction_offset_eV": -2.34, "work_of_separation_J_per_m2": 0.29, "shortest_distance_across_A": 3.11, "interface_dipole_eV": 1.28, "alignment": "staggered (type II), with the lower conduction edge in GaSe and the higher valence edge in CsO"}, "standard_errors": {"valence_offset_eV": 0.2, "conduction_offset_eV": 0.2, "interface_dipole_eV": 0.2}, "definitions": {"valence_offset_eV": "The film's valence edge less the substrate's.", "conduction_offset_eV": "The film's conduction edge less the substrate's.", "work_of_separation_J_per_m2": "The energy to part the interface into two relaxed slabs, with the film still strained.", "shortest_distance_across_A": "The shortest distance between an atom of the substrate and one of the film.", "interface_dipole_eV": "How far joining raises the film's levels against the substrate's, from where a common vacuum level puts them.", "standard_errors": "Rough allowances for tied endings, a field in a slab, charge in r²SCAN's bands or a semimetal's gap on the k-mesh. They aren't statistical, and leave out the method's own error."}, "search": ["the learned potential PET-MAD, with D3's dispersion, relaxed 32 placings of 2 pairs of endings, and has a work of separation of 0.43 J/m² for this one", "CsO ends, before relaxing and in one cell of its face, in O, Cs₂ at 0.8 Å, O at 1.5 Å", "GaSe ends, before relaxing and in one cell of its face, in Se, Ga at 1.2 Å"], "other_endings": ["in the same DFT with GaSe ending in another arrangement of the same planes, which ranks 0.00 J/m² behind: valence offset −0.89 eV, conduction offset −2.34 eV, dipole +1.30 eV and work of separation 0.29 J/m², with a bare ionisation energy of 5.42 eV for GaSe and Se–O nearest across (its joined cell's furthest atom, of Cs, moved 0.17 Å; less sure, for charge in r²SCAN's own bands)", "another pair of endings ties with the first, in this ranking or in the potential's alone, so its values could have come first"], "bonding": "shortest distance across 3.11 Å (Se–O, the film's atom first); contacts within 1.17 times their covalent radii and 0.7 Å of both atoms' shortest: Se–Cs 10.4 per nm² at 3.62–4.08 Å", "structure": {"cell_A": [[0.0, 7.485, 0.0], [-12.842, 0.0, 0.0], [0.0, 0.0, 64.0]], "symbols": "O Cs Cs O O Cs Cs O O Cs Cs O O Cs Cs O O Cs Cs O O Cs Cs O O Cs Cs O O Cs Cs O O Cs Cs O O Cs Cs O O Cs Cs O O Cs Cs O O Cs Cs O O Cs Cs O O Cs Cs O O Cs Cs O O Cs Cs O O Cs Cs O Se Ga Ga Se Se Ga Ga Se Se Ga Ga Se Se Ga Ga Se Se Ga Ga Se Se Ga Ga Se Se Ga Ga Se Se Ga Ga Se Se Ga Ga Se Se Ga Ga Se Se Ga Ga Se Se Ga Ga Se Se Ga Ga Se Se Ga Ga Se Se Ga Ga Se Se Ga Ga Se Se Ga Ga Se Se Ga Ga Se Se Ga Ga Se Se Ga Ga Se Se Ga Ga Se Se Ga Ga Se Se Ga Ga Se Se Ga Ga Se Se Ga Ga Se Se Ga Ga Se Se Ga Ga Se Se Ga Ga Se Se Ga Ga Se Se Ga Ga Se Se Ga Ga Se Se Ga Ga Se", "substrate_atoms": 72, "positions_from_the_learned_potential_A": [[-8.56, 0.01, 7.41], [-6.43, 1.79, 7.96], [-6.42, 5.7, 7.95], [-8.56, 7.48, 8.91], [-6.42, 3.74, 10.44], [-8.57, 5.59, 11.22], [-8.56, 1.9, 11.22], [-6.42, 3.74, 11.95], [-8.56, 0.0, 13.64], [-6.42, 1.86, 14.39], [-6.42, 5.62, 14.39], [-8.56, 0.0, 15.15], [-6.42, 3.74, 16.83], [-8.56, 5.6, 17.58], [-8.56, 1.88, 17.58], [-6.42, 3.74, 18.34], [-8.62, 7.46, 20.04], [-6.47, 1.82, 20.78], [-6.46, 5.62, 20.78], [-8.6, 7.46, 21.54], [-6.48, 3.71, 23.01], [-8.6, 5.52, 24.2], [-8.59, 1.92, 24.21], [-6.43, 3.72, 24.5], [-4.28, 0.01, 7.41], [-2.15, 1.79, 7.96], [-2.14, 5.7, 7.95], [-4.28, 7.48, 8.91], [-2.14, 3.74, 10.44], [-4.28, 5.59, 11.22], [-4.28, 1.9, 11.22], [-2.14, 3.74, 11.95], [-4.28, 0.0, 13.64], [-2.14, 1.86, 14.39], [-2.14, 5.62, 14.39], [-4.28, 0.0, 15.15], [-2.14, 3.74, 16.83], [-4.28, 5.6, 17.58], [-4.28, 1.88, 17.58], [-2.14, 3.74, 18.34], [-4.32, 7.46, 19.98], [-2.15, 1.82, 20.79], [-2.15, 5.62, 20.79], [-4.32, 7.47, 21.47], [-2.17, 3.72, 23.03], [-4.34, 5.54, 23.98], [-4.31, 1.91, 23.99], [-2.21, 3.74, 24.51], [-0.0, 0.01, 7.41], [-10.71, 1.79, 7.96], [-10.7, 5.7, 7.95], [-0.0, 7.48, 8.91], [-10.7, 3.74, 10.44], [-0.0, 5.59, 11.22], [-12.84, 1.9, 11.22], [-10.7, 3.74, 11.95], [0.0, 0.0, 13.64], [-10.7, 1.86, 14.39], [-10.7, 5.62, 14.39], [0.0, 0.0, 15.15], [-10.7, 3.74, 16.83], [0.0, 5.6, 17.58], [0.0, 1.88, 17.58], [-10.7, 3.74, 18.34], [-0.02, 7.46, 20.04], [-10.73, 1.83, 20.85], [-10.73, 5.6, 20.85], [-0.03, 7.46, 21.54], [-10.75, 3.7, 23.11], [-0.05, 5.52, 24.2], [-0.06, 1.92, 24.22], [-10.74, 3.72, 24.59], [-8.59, 1.84, 56.59], [-6.45, 1.84, 55.41], [-6.45, 1.85, 52.98], [-8.6, 1.85, 51.8], [-7.53, 3.72, 48.51], [-8.6, 1.85, 47.33], [-8.6, 1.85, 44.9], [-7.53, 3.72, 43.73], [-8.6, 1.85, 40.44], [-6.45, 1.85, 39.27], [-6.45, 1.85, 36.84], [-8.6, 1.85, 35.66], [-7.53, 3.72, 32.37], [-8.6, 1.84, 31.21], [-8.6, 1.85, 28.77], [-7.54, 3.71, 27.57], [-5.38, 7.46, 56.59], [-3.24, 7.46, 55.41], [-3.24, 7.46, 52.98], [-5.39, 7.46, 51.8], [-4.32, 1.85, 48.51], [-5.39, 7.46, 47.33], [-5.39, 7.46, 44.9], [-4.32, 1.85, 43.73], [-5.39, 7.46, 40.44], [-3.24, 7.46, 39.27], [-3.24, 7.46, 36.84], [-5.39, 7.46, 35.66], [-4.32, 1.85, 32.37], [-5.39, 7.46, 31.21], [-5.38, 7.45, 28.78], [-4.32, 1.84, 27.6], [-8.59, 5.59, 56.59], [-6.45, 5.59, 55.41], [-6.45, 5.59, 52.98], [-8.6, 5.59, 51.8], [-7.53, 7.46, 48.51], [-8.6, 5.59, 47.33], [-8.6, 5.59, 44.9], [-7.53, 7.46, 43.73], [-8.6, 5.59, 40.44], [-6.45, 5.59, 39.27], [-6.45, 5.59, 36.84], [-8.6, 5.59, 35.66], [-7.53, 7.46, 32.37], [-8.6, 5.59, 31.21], [-8.6, 5.58, 28.77], [-7.52, 7.45, 27.56], [-5.38, 3.72, 56.59], [-3.24, 3.71, 55.41], [-3.24, 3.72, 52.98], [-5.39, 3.72, 51.8], [-4.32, 5.59, 48.51], [-5.39, 3.72, 47.33], [-5.39, 3.72, 44.9], [-4.32, 5.59, 43.73], [-5.39, 3.72, 40.44], [-3.24, 3.72, 39.27], [-3.24, 3.72, 36.84], [-5.39, 3.72, 35.66], [-4.32, 5.59, 32.37], [-5.39, 3.72, 31.21], [-5.41, 3.71, 28.77], [-4.32, 5.58, 27.6], [-2.17, 1.84, 56.59], [-0.03, 1.84, 55.41], [-0.03, 1.85, 52.98], [-2.18, 1.85, 51.8], [-1.11, 3.72, 48.51], [-2.18, 1.85, 47.33], [-2.17, 1.85, 44.9], [-1.11, 3.72, 43.73], [-2.18, 1.85, 40.44], [-0.03, 1.85, 39.27], [-0.03, 1.85, 36.84], [-2.18, 1.85, 35.66], [-1.11, 3.72, 32.37], [-2.17, 1.84, 31.21], [-2.16, 1.85, 28.77], [-1.09, 3.71, 27.57], [-11.81, 7.46, 56.59], [-9.66, 7.46, 55.41], [-9.66, 7.46, 52.98], [-11.81, 7.46, 51.8], [-10.74, 1.85, 48.51], [-11.81, 7.46, 47.33], [-11.81, 7.46, 44.9], [-10.74, 1.85, 43.73], [-11.81, 7.46, 40.44], [-9.66, 7.46, 39.27], [-9.66, 7.46, 36.84], [-11.81, 7.46, 35.66], [-10.74, 1.85, 32.37], [-11.81, 7.46, 31.21], [-11.79, 7.45, 28.77], [-10.74, 1.83, 27.56], [-2.17, 5.59, 56.59], [-0.03, 5.59, 55.41], [-0.03, 5.59, 52.98], [-2.18, 5.59, 51.8], [-1.11, 7.46, 48.51], [-2.18, 5.59, 47.33], [-2.17, 5.59, 44.9], [-1.11, 7.46, 43.73], [-2.18, 5.59, 40.44], [-0.03, 5.59, 39.27], [-0.03, 5.59, 36.84], [-2.18, 5.59, 35.66], [-1.11, 7.46, 32.37], [-2.17, 5.59, 31.21], [-2.16, 5.57, 28.76], [-1.11, 7.45, 27.56], [-11.81, 3.72, 56.59], [-9.66, 3.71, 55.41], [-9.66, 3.72, 52.98], [-11.81, 3.72, 51.8], [-10.74, 5.59, 48.51], [-11.81, 3.72, 47.33], [-11.81, 3.72, 44.9], [-10.74, 5.59, 43.73], [-11.81, 3.72, 40.44], [-9.66, 3.72, 39.27], [-9.66, 3.72, 36.84], [-11.81, 3.72, 35.66], [-10.74, 5.59, 32.37], [-11.8, 3.72, 31.2], [-11.8, 3.71, 28.76], [-10.74, 5.59, 27.56]], "relaxed_positions_A": [[-8.56, 0.01, 7.41], [-6.43, 1.79, 7.96], [-6.42, 5.7, 7.95], [-8.56, 7.48, 8.91], [-6.42, 3.74, 10.44], [-8.57, 5.59, 11.22], [-8.56, 1.9, 11.22], [-6.42, 3.74, 11.95], [-8.56, 0.0, 13.64], [-6.42, 1.86, 14.39], [-6.42, 5.62, 14.39], [-8.56, 0.0, 15.15], [-6.42, 3.74, 16.83], [-8.56, 5.6, 17.58], [-8.56, 1.88, 17.58], [-6.42, 3.74, 18.34], [-8.6, 7.46, 20.09], [-6.46, 1.83, 20.77], [-6.45, 5.62, 20.77], [-8.59, 7.47, 21.58], [-6.46, 3.72, 23.1], [-8.59, 5.53, 24.11], [-8.59, 1.91, 24.11], [-6.44, 3.72, 24.58], [-4.28, 0.01, 7.41], [-2.15, 1.79, 7.96], [-2.14, 5.7, 7.95], [-4.28, 7.48, 8.91], [-2.14, 3.74, 10.44], [-4.28, 5.59, 11.22], [-4.28, 1.9, 11.22], [-2.14, 3.74, 11.95], [-4.28, 0.0, 13.64], [-2.14, 1.86, 14.39], [-2.14, 5.62, 14.39], [-4.28, 0.0, 15.15], [-2.14, 3.74, 16.83], [-4.28, 5.6, 17.58], [-4.28, 1.88, 17.58], [-2.14, 3.74, 18.34], [-4.3, 7.47, 20.03], [-2.14, 1.83, 20.77], [-2.15, 5.62, 20.77], [-4.3, 7.47, 21.51], [-2.16, 3.73, 23.1], [-4.32, 5.53, 23.95], [-4.31, 1.92, 23.95], [-2.18, 3.73, 24.58], [-0.0, 0.01, 7.41], [-10.71, 1.79, 7.96], [-10.7, 5.7, 7.95], [-0.0, 7.48, 8.91], [-10.7, 3.74, 10.44], [-0.0, 5.59, 11.22], [-12.84, 1.9, 11.22], [-10.7, 3.74, 11.95], [0.0, 0.0, 13.64], [-10.7, 1.86, 14.39], [-10.7, 5.62, 14.39], [0.0, 0.0, 15.15], [-10.7, 3.74, 16.83], [0.0, 5.6, 17.58], [0.0, 1.88, 17.58], [-10.7, 3.74, 18.34], [-0.0, 7.47, 20.09], [-10.72, 1.84, 20.82], [-10.72, 5.6, 20.82], [-0.02, 7.47, 21.58], [-10.74, 3.72, 23.18], [-0.03, 5.53, 24.11], [-0.04, 1.92, 24.12], [-10.74, 3.72, 24.66], [-8.59, 1.84, 56.53], [-6.45, 1.84, 55.36], [-6.45, 1.84, 52.92], [-8.59, 1.84, 51.75], [-7.53, 3.71, 48.45], [-8.59, 1.84, 47.28], [-8.59, 1.85, 44.84], [-7.53, 3.72, 43.67], [-8.6, 1.84, 40.39], [-6.45, 1.84, 39.21], [-6.45, 1.84, 36.78], [-8.59, 1.84, 35.61], [-7.53, 3.71, 32.31], [-8.6, 1.84, 31.14], [-8.6, 1.86, 28.71], [-7.54, 3.71, 27.5], [-5.38, 7.45, 56.53], [-3.24, 7.45, 55.36], [-3.24, 7.46, 52.92], [-5.38, 7.46, 51.75], [-4.32, 1.84, 48.45], [-5.38, 7.46, 47.28], [-5.38, 7.46, 44.84], [-4.32, 1.85, 43.67], [-5.38, 7.46, 40.39], [-3.24, 7.46, 39.21], [-3.24, 7.46, 36.78], [-5.38, 7.46, 35.61], [-4.32, 1.84, 32.31], [-5.39, 7.46, 31.16], [-5.38, 7.46, 28.74], [-4.32, 1.85, 27.57], [-8.59, 5.58, 56.53], [-6.45, 5.58, 55.36], [-6.45, 5.59, 52.92], [-8.59, 5.59, 51.75], [-7.53, 7.46, 48.45], [-8.59, 5.58, 47.28], [-8.59, 5.59, 44.84], [-7.53, 7.46, 43.67], [-8.6, 5.59, 40.39], [-6.45, 5.59, 39.21], [-6.45, 5.59, 36.78], [-8.59, 5.59, 35.61], [-7.53, 7.46, 32.31], [-8.6, 5.58, 31.14], [-8.6, 5.57, 28.71], [-7.52, 7.46, 27.54], [-5.38, 3.71, 56.53], [-3.24, 3.71, 55.36], [-3.24, 3.72, 52.92], [-5.38, 3.72, 51.75], [-4.32, 5.58, 48.45], [-5.38, 3.71, 47.28], [-5.38, 3.72, 44.84], [-4.32, 5.59, 43.67], [-5.38, 3.72, 40.39], [-3.24, 3.72, 39.21], [-3.24, 3.72, 36.78], [-5.38, 3.72, 35.61], [-4.32, 5.58, 32.31], [-5.39, 3.71, 31.14], [-5.42, 3.71, 28.71], [-4.32, 5.58, 27.57], [-2.17, 1.84, 56.53], [-0.03, 1.84, 55.36], [-0.02, 1.84, 52.92], [-2.17, 1.84, 51.75], [-1.11, 3.71, 48.45], [-2.17, 1.84, 47.28], [-2.17, 1.85, 44.84], [-1.11, 3.72, 43.67], [-2.17, 1.84, 40.39], [-0.03, 1.84, 39.21], [-0.03, 1.84, 36.78], [-2.17, 1.84, 35.61], [-1.11, 3.71, 32.31], [-2.17, 1.84, 31.15], [-2.16, 1.86, 28.72], [-1.11, 3.71, 27.5], [-11.8, 7.45, 56.53], [-9.66, 7.45, 55.36], [-9.66, 7.46, 52.92], [-11.8, 7.46, 51.75], [-10.74, 1.84, 48.45], [-11.81, 7.46, 47.28], [-11.8, 7.46, 44.84], [-10.74, 1.85, 43.67], [-11.81, 7.46, 40.39], [-9.66, 7.46, 39.21], [-9.66, 7.46, 36.78], [-11.8, 7.46, 35.61], [-10.74, 1.84, 32.31], [-11.81, 7.46, 31.15], [-11.78, 7.46, 28.72], [-10.74, 1.84, 27.51], [-2.17, 5.58, 56.53], [-0.03, 5.58, 55.36], [-0.02, 5.59, 52.92], [-2.17, 5.59, 51.75], [-1.11, 7.46, 48.45], [-2.17, 5.58, 47.28], [-2.17, 5.59, 44.84], [-1.11, 7.46, 43.67], [-2.17, 5.59, 40.39], [-0.03, 5.59, 39.21], [-0.03, 5.59, 36.78], [-2.17, 5.59, 35.61], [-1.11, 7.46, 32.31], [-2.17, 5.58, 31.15], [-2.16, 5.56, 28.72], [-1.11, 7.46, 27.54], [-11.8, 3.71, 56.53], [-9.66, 3.71, 55.36], [-9.66, 3.72, 52.92], [-11.8, 3.72, 51.75], [-10.74, 5.58, 48.45], [-11.81, 3.71, 47.28], [-11.8, 3.72, 44.84], [-10.74, 5.59, 43.67], [-11.81, 3.72, 40.39], [-9.66, 3.72, 39.21], [-9.66, 3.72, 36.78], [-11.8, 3.72, 35.61], [-10.74, 5.58, 32.31], [-11.8, 3.71, 31.13], [-11.82, 3.71, 28.69], [-10.74, 5.59, 27.51]], "largest_force_eV_per_A": 0.025}, "notes_on_the_results": {"warnings": ["In r²SCAN's narrower gaps the two crystals' bands overlap, so charge that passes between them may make the offsets too small."]}, "run_times": ["structure search with the learned potential PET-MAD and D3 (200 atoms): 350 s on 16 vCPUs (AMD EPYC).", "r²SCAN+rVV10 potentials and edges of a bulk crystal in our DFT code, 2 runs (4 to 8 atoms): 5 to 12 s each on 16 vCPUs (AMD EPYC).", "HSE06 band edges of a bulk crystal in our DFT code, 2 runs (4 to 8 atoms): 8 to 9 s each on 16 vCPUs (AMD EPYC).", "r²SCAN+rVV10 relaxation of a slab in our DFT code, 5 runs (72 to 200 atoms): 43 to 1,541 s each on 16 vCPUs (AMD EPYC, Intel Xeon).", "r²SCAN+rVV10 single point of a slab in our DFT code (200 atoms): 335 s on 60 vCPUs (AMD EPYC).", "r²SCAN+rVV10 single point of a slab in our DFT code, 4 runs (72 to 200 atoms): 48 to 1,027 s each on 16 vCPUs (AMD EPYC).", "r²SCAN+rVV10 single point of a slab in our DFT code, with no result as it stopped with an error, 2 runs: 948 to 1,001 s each on 16 vCPUs (AMD EPYC)."]}